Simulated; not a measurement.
{"series": "Zr at the grain boundaries of Mo (bcc)", "what_changes": "the boundary", "about": "These values are gathered from the members' own records, and the series may have further members that aren't given here. A pair of members is compared in the methods that have both. The methods disagree on it if two put it in opposite orders, each by more than any stated margin, and it's otherwise too close to tell if one is within that margin. Signs are counted likewise. A percentage is null where the mean size is within the margin. Agreement between methods doesn't show that they're right.", "quantities": [{"quantity": "segregation energy, in eV: the guest's lowest form at the boundary less its lowest in the bulk, so negative where it's bound", "methods_and_checks": ["r²SCAN relaxations, from a learned potential's search, with the other methods as single points on those structures, scaled to their own lattices. They're at 0 K, with one guest in a small periodic cell. In our tests on 14 cases in metals, twice the area moved the lowest segregation energy by 0.04 eV on average (6% of the mean size, and at most 0.20 eV), and the change in the work of separation by 0.05 eV on average (5% of the mean size, and at most 0.39 eV). Harder searches on other potentials found a form over 0.05 eV lower, in the bulk or at the boundary, in none of 40 random cases, and on the faces in 1 of 40. This sort missed its lab check, of segregation energies in metals. Differences between guests' enthalpies in one metal were off by 0.43 eV, or 139% of their measured size. The median of three of our higher-energy boundaries stood for a polycrystal. Ours is the lowest site's energy at 0 K, while a measurement is made hot, and averages over many sites."], "members": [{"member": "Σ3 (112)[1-10] symmetric tilt boundary", "r²SCAN": -0.06, "PBEsol": -0.02, "RPBE": -0.04}, {"member": "Σ3 (110) twist boundary", "r²SCAN": 0.02, "PBEsol": 0.04, "RPBE": 0.03}, {"member": "Σ5 (310)[001] symmetric tilt boundary", "r²SCAN": -0.47, "PBEsol": -0.45, "RPBE": -0.43}, {"member": "Σ13 (431)[-111] symmetric tilt boundary", "r²SCAN": -0.92, "PBEsol": -0.85, "RPBE": -0.84}, {"member": "Σ11 (332)[1-10] symmetric tilt boundary", "r²SCAN": -0.81, "PBEsol": -0.73, "RPBE": -0.72}, {"member": "Σ13 (510)[001] symmetric tilt boundary", "r²SCAN": -1.27, "PBEsol": -1.2, "RPBE": -1.18}, {"member": "Σ7 (321)[-111] symmetric tilt boundary", "r²SCAN": -0.95, "PBEsol": -0.89, "RPBE": -0.87}, {"member": "Σ3 (111)[1-10] symmetric tilt boundary", "r²SCAN": -0.59, "PBEsol": -0.5, "RPBE": -0.49}, {"member": "Σ11 (113)[1-10] symmetric tilt boundary", "r²SCAN": -1.62, "PBEsol": -1.49, "RPBE": -1.47}, {"member": "Σ17 (530)[001] symmetric tilt boundary", "r²SCAN": -0.72, "PBEsol": -0.64, "RPBE": -0.64}, {"member": "Σ9 (114)[1-10] symmetric tilt boundary", "r²SCAN": -1.52, "PBEsol": -1.42, "RPBE": -1.4}, {"member": "Σ19 (116)[1-10] symmetric tilt boundary", "r²SCAN": -1.42, "PBEsol": -1.41, "RPBE": -1.35}, {"member": "Σ5 (210)[001] symmetric tilt boundary", "r²SCAN": -0.75, "PBEsol": -0.66, "RPBE": -0.68}, {"member": "Σ9 (221)[1-10] symmetric tilt boundary", "r²SCAN": -1.49, "PBEsol": -1.35, "RPBE": -1.34}, {"member": "Σ5 (001) twist boundary", "r²SCAN": -0.63, "PBEsol": -0.53, "RPBE": -0.55}], "agreement": {"margin": 0.05, "all methods": {"on_each_member's_sign": {"agree": 13, "disagree": 0, "too_close_to_tell": 2}, "on_each_pair's_order": {"agree": 97, "disagree": 1, "too_close_to_tell": 7}}, "PBEsol against r²SCAN": {"on_each_member's_sign": {"agree": 13, "disagree": 0, "too_close_to_tell": 2}, "on_each_pair's_order": {"agree": 98, "disagree": 1, "too_close_to_tell": 6}, "mean_difference": 0.0733, "mean_absolute_difference_as_percent_of_the_mean_size": 8.3, "mean_absolute_difference_in_changes_between_members_as_percent_of_their_mean_size": 7.5}, "RPBE against r²SCAN": {"on_each_member's_sign": {"agree": 13, "disagree": 0, "too_close_to_tell": 2}, "on_each_pair's_order": {"agree": 98, "disagree": 0, "too_close_to_tell": 7}, "mean_difference": 0.082, "mean_absolute_difference_as_percent_of_the_mean_size": 9.3, "mean_absolute_difference_in_changes_between_members_as_percent_of_their_mean_size": 7.6}}}, {"quantity": "change in the ideal work of separation, in eV for each guest, when the boundary is parted into two free faces, with the guest in its lowest form on or just under either face", "methods_and_checks": ["r²SCAN relaxations, from a learned potential's search, with the other methods as single points on those structures, scaled to their own lattices. They're at 0 K, with one guest in a small periodic cell. In our tests on 14 cases in metals, twice the area moved the lowest segregation energy by 0.04 eV on average (6% of the mean size, and at most 0.20 eV), and the change in the work of separation by 0.05 eV on average (5% of the mean size, and at most 0.39 eV). Harder searches on other potentials found a form over 0.05 eV lower, in the bulk or at the boundary, in none of 40 random cases, and on the faces in 1 of 40. This sort passed its lab check, of the sign of a guest's effect on cohesion in metals. Most of those measurements are loose, and the size of the change is unchecked."], "members": [{"member": "Σ3 (112)[1-10] symmetric tilt boundary", "r²SCAN": -0.96, "PBEsol": -0.99, "RPBE": -0.84}, {"member": "Σ3 (110) twist boundary", "r²SCAN": -1.05, "PBEsol": -1.04, "RPBE": -0.93}, {"member": "Σ5 (310)[001] symmetric tilt boundary", "r²SCAN": -0.85, "PBEsol": -0.84, "RPBE": -0.73}, {"member": "Σ13 (431)[-111] symmetric tilt boundary", "r²SCAN": -0.15, "PBEsol": -0.22, "RPBE": -0.1}, {"member": "Σ11 (332)[1-10] symmetric tilt boundary", "r²SCAN": -0.42, "PBEsol": -0.49, "RPBE": -0.35}, {"member": "Σ13 (510)[001] symmetric tilt boundary", "r²SCAN": -0.06, "PBEsol": -0.06, "RPBE": 0.04}, {"member": "Σ7 (321)[-111] symmetric tilt boundary", "r²SCAN": -0.09, "PBEsol": -0.14, "RPBE": -0.03}, {"member": "Σ3 (111)[1-10] symmetric tilt boundary", "r²SCAN": -0.51, "PBEsol": -0.58, "RPBE": -0.46}, {"member": "Σ11 (113)[1-10] symmetric tilt boundary", "r²SCAN": 0.56, "PBEsol": 0.46, "RPBE": 0.55}, {"member": "Σ17 (530)[001] symmetric tilt boundary", "r²SCAN": -0.55, "PBEsol": -0.6, "RPBE": -0.48}, {"member": "Σ9 (114)[1-10] symmetric tilt boundary", "r²SCAN": 0.32, "PBEsol": 0.25, "RPBE": 0.34}, {"member": "Σ19 (116)[1-10] symmetric tilt boundary", "r²SCAN": 0.15, "PBEsol": 0.17, "RPBE": 0.24}, {"member": "Σ5 (210)[001] symmetric tilt boundary", "r²SCAN": -0.54, "PBEsol": -0.61, "RPBE": -0.45}, {"member": "Σ9 (221)[1-10] symmetric tilt boundary", "r²SCAN": 0.23, "PBEsol": 0.09, "RPBE": 0.24}, {"member": "Σ5 (001) twist boundary", "note": "The host's moves on the faces count from a stored cell, which moves by up to 0.5 Å with no guest.", "r²SCAN": -0.58, "PBEsol": -0.67, "RPBE": -0.52}], "agreement": {"margin": 0.05, "all methods": {"on_each_member's_sign": {"agree": 13, "disagree": 0, "too_close_to_tell": 2}, "on_each_pair's_order": {"agree": 97, "disagree": 1, "too_close_to_tell": 7}}, "PBEsol against r²SCAN": {"on_each_member's_sign": {"agree": 15, "disagree": 0}, "on_each_pair's_order": {"agree": 97, "disagree": 1, "too_close_to_tell": 7}, "mean_difference": -0.0513, "mean_absolute_difference_as_percent_of_the_mean_size": 12.1, "mean_absolute_difference_in_changes_between_members_as_percent_of_their_mean_size": 9.1}, "RPBE against r²SCAN": {"on_each_member's_sign": {"agree": 13, "disagree": 0, "too_close_to_tell": 2}, "on_each_pair's_order": {"agree": 98, "disagree": 0, "too_close_to_tell": 7}, "mean_difference": 0.068, "mean_absolute_difference_as_percent_of_the_mean_size": 14.8, "mean_absolute_difference_in_changes_between_members_as_percent_of_their_mean_size": 8.2}}}]}